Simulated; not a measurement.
{"formula": "Ba6Si5N2", "space_group": "Pmmn", "property": "plasma frequency and Fermi velocity", "method": {"name": "r²SCAN", "program": "The DFT code and BoltzTraP2 26.3.1", "known_error": "In our tests on 28 metals, its plasma frequencies missed the measured ones by 13% in the median and were mostly too high, most of all in the magnets Fe and FeSn, at 1.7 and 2.6 times the measured."}, "notes": ["BoltzTraP2 interpolated the bands from 360 irreducible k-points. The sums over the Fermi surface are at 300 K, without spin–orbit coupling. The plasma frequency is Drude's, unscreened. All electrons are taken to have one mean free path λ, which isn't calculated. Correlations that make electrons heavier are left out."], "caution": "Some of these results are doubtful; see the notes after them.", "values": {"plasma_frequency_eV": 1.73, "rms_fermi_velocity_1e5_m_per_s": 4.05, "resistivity_times_mean_free_path_1e-16_ohm_m2": 69.6, "lowest_plasma_frequency_eV": 0.43, "highest_plasma_frequency_eV": 2.93, "resistivity_times_mean_free_path_along_best_axis_1e-16_ohm_m2": 24.9, "resistivity_times_mean_free_path_along_worst_axis_1e-16_ohm_m2": 788}, "structure": {"origin_choice": 2, "cell": {"a": 4.097, "b": 18.849, "c": 9.63}, "sites": [["Ba", "2a", 0.25, 0.25, 0.2475], ["Ba", "2b", 0.25, 0.75, 0.3554], ["Ba", "4e", 0.25, 0.0664, 0.6125], ["Ba", "4e", 0.25, 0.6105, 0.0328], ["Si", "2a", 0.25, 0.25, 0.8944], ["Si", "4e", 0.25, 0.0603, 0.2463], ["Si", "4e", 0.25, 0.6151, 0.6571], ["N", "4e", 0.25, 0.1734, 0.7936]], "relaxed_in": "r²SCAN", "starting_structure": "a guess, made by putting other elements into another crystal's structure, and relaxing or resizing it with learned potentials"}, "ground_state": {"method": "r²SCAN", "program": "dft", "energy_above_hull_meV_per_atom": 83, "magnetic_order": "none"}, "notes_on_the_results": {"notes": ["The plasma frequency is 2.93 eV along a, 0.48 along b and 0.43 along c, with a root mean square of 1.73. On their own k-mesh, these sums have 0.20 states per eV and atom at the Fermi level.", "The resistivity times λ is 24.9 × 10⁻¹⁶ Ω m² along a, 606 along b and 788 along c, with a harmonic mean of 69.6.", "Its free electrons move almost only along one direction. Such a metal often opens a gap by a Peierls distortion, which needs a larger cell or less symmetry than the relaxation allows."]}, "run_times": {"this_property": ["r²SCAN single point with band energies, 7 runs (26 atoms, 64 k-points): from 16 s (bands at 30 k-points) to 92 s (bands at 320 k-points) on 16 vCPUs, summing to 5.4 min.", "BoltzTraP2, band interpolation and Boltzmann transport, 4 runs (26 atoms, 7 bands): from 2 s (30 irreducible k-points) to 3 s (360 irreducible k-points) on 4 vCPUs (AMD EPYC), summing to 10 s.", "Together these used 87 vCPU-minutes."]}}